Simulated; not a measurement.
{"formula": "Ba2InAsS5", "space_group": "Cmc2_1", "property": "infrared spectrum", "method": {"name": "r²SCAN+rVV10, from the harmonic vibrations at Γ and the Born charges, with the response to a field in r²SCAN", "program": "dft", "known_error": "In our tests of r²SCAN on 200 measured infrared and Raman lines of 41 crystals, half of the frequencies were within 1.6% and nine in ten within 7%, soft ones worst, but no intensity was compared with a measurement."}, "notes": ["By symmetry, the optical modes are 9A2, seen in Raman spectra alone; and 17A1 + 8B1 + 17B2, seen in both Raman and infrared spectra.", "Only a few kinds of bond are examined in naming a mode's motion, so it may also stretch others.", "The lines are at their harmonic, transverse frequencies, and a negative one is imaginary. Stability away from Γ wasn't calculated. Intensities are areas, averaged over directions and for a mole of the formula as it's written. A relative one has the largest as 100, and is null where symmetry forbids the line. Brackets give the direction of the field that is absorbed. Only the main shares of the kinetic energy are given.", "The remaining notes are on the crystal's structure and ground state.", "The gap in r²SCAN+rVV10 is typically 20 to 30% too narrow, by our tests."], "caution": "Some of these results are doubtful; see the notes after them.", "structure": {"cell": {"a": 4.073, "b": 18.028, "c": 12.615}, "sites": [["Ba", "4a", 0, 0.114, 0], ["Ba", "4a", 0, 0.1327, 0.3904], ["As", "4a", 0, 0.2243, 0.6716], ["In", "4a", 0, 0.4357, 0.2366], ["S", "4a", 0, 0.0431, 0.6294], ["S", "4a", 0, 0.2836, 0.0458], ["S", "4a", 0, 0.3082, 0.3194], ["S", "4a", 0, 0.3475, 0.6921], ["S", "4a", 0, 0.4974, 0.905]], "relaxed_in": "r²SCAN+rVV10", "starting_structure": "a guess, made by putting other elements into a known structure and scaling its cell"}, "values": {"infrared_active_lines": 42, "strongest_line_cm-1": null, "as_calculated_for_the_unstable_structure": {"strongest_line_cm-1": null, "its_intensity_km_per_mol": null, "total_intensity_km_per_mol": 4650, "highest_polar_longitudinal_frequency_cm-1": 381, "lines": [{"frequency_cm-1": -151, "symmetry": "B1 (∥ a)", "relative_intensity": 100, "raman_active": true, "kinetic_energy": "As 56%, S 44%", "motion": "stretches As–S"}, {"frequency_cm-1": -140, "symmetry": "A2", "relative_intensity": null, "raman_active": true, "kinetic_energy": "As 64%, S 35%", "motion": "stretches As–S"}, {"frequency_cm-1": 49, "symmetry": "A1 (∥ c)", "relative_intensity": 0, "raman_active": true, "kinetic_energy": "Ba 68%, S 24%"}, {"frequency_cm-1": 52, "symmetry": "A1 (∥ c)", "relative_intensity": 0, "raman_active": true, "kinetic_energy": "In 51%, Ba 21%, S 18%"}, {"frequency_cm-1": 59, "symmetry": "A2", "relative_intensity": null, "raman_active": true, "kinetic_energy": "In 68%, S 21%"}, {"frequency_cm-1": 60, "symmetry": "B2 (∥ b)", "relative_intensity": 0, "raman_active": true, "kinetic_energy": "Ba 79%"}, {"frequency_cm-1": 61, "symmetry": "A2", "relative_intensity": null, "raman_active": true, "kinetic_energy": "Ba 82%"}, {"frequency_cm-1": 67, "symmetry": "B1 (∥ a)", "relative_intensity": 0, "raman_active": true, "kinetic_energy": "In 59%, Ba 26%"}, {"frequency_cm-1": 69, "symmetry": "B2 (∥ b)", "relative_intensity": 0, "raman_active": true, "kinetic_energy": "In 44%, Ba 31%, S 17%"}, {"frequency_cm-1": 73, "symmetry": "A1 (∥ c)", "relative_intensity": 0, "raman_active": true, "kinetic_energy": "Ba 56%, In 27%"}, {"frequency_cm-1": 76, "symmetry": "A2", "relative_intensity": null, "raman_active": true, "kinetic_energy": "Ba 92%"}, {"frequency_cm-1": 81, "symmetry": "B1 (∥ a)", "relative_intensity": 0, "raman_active": true, "kinetic_energy": "Ba 97%"}, {"frequency_cm-1": 87, "symmetry": "B2 (∥ b)", "relative_intensity": 0, "raman_active": true, "kinetic_energy": "Ba 42%, As 22%, S 21%"}, {"frequency_cm-1": 88, "symmetry": "A1 (∥ c)", "relative_intensity": 2, "raman_active": true, "kinetic_energy": "Ba 44%, In 22%, S 20%"}, {"frequency_cm-1": 94, "symmetry": "B2 (∥ b)", "relative_intensity": 0, "raman_active": true, "kinetic_energy": "In 44%, Ba 40%"}, {"frequency_cm-1": 95, "symmetry": "B1 (∥ a)", "relative_intensity": 8, "raman_active": true, "kinetic_energy": "S 50%, As 27%, Ba 19%"}, {"frequency_cm-1": 98, "symmetry": "A1 (∥ c)", "relative_intensity": 9, "raman_active": true, "kinetic_energy": "S 44%, Ba 33%, As 18%"}, {"frequency_cm-1": 98, "symmetry": "B2 (∥ b)", "relative_intensity": 0, "raman_active": true, "kinetic_energy": "Ba 71%"}, {"frequency_cm-1": 99, "symmetry": "A2", "relative_intensity": null, "raman_active": true, "kinetic_energy": "S 62%, As 24%"}, {"frequency_cm-1": 110, "symmetry": "B2 (∥ b)", "relative_intensity": 2, "raman_active": true, "kinetic_energy": "As 47%, S 33%"}, {"frequency_cm-1": 118, "symmetry": "A1 (∥ c)", "relative_intensity": 3, "raman_active": true, "kinetic_energy": "Ba 66%, S 27%"}, {"frequency_cm-1": 121, "symmetry": "A1 (∥ c)", "relative_intensity": 1, "raman_active": true, "kinetic_energy": "As 29%, Ba 28%, In 22%"}, {"frequency_cm-1": 130, "symmetry": "B2 (∥ b)", "relative_intensity": 0, "raman_active": true, "kinetic_energy": "Ba 43%, As 28%, S 26%"}, {"frequency_cm-1": 148, "symmetry": "B2 (∥ b)", "relative_intensity": 7, "raman_active": true, "kinetic_energy": "S 71%, Ba 18%"}, {"frequency_cm-1": 149, "symmetry": "A1 (∥ c)", "relative_intensity": 0, "raman_active": true, "kinetic_energy": "S 75%"}, {"frequency_cm-1": 166, "symmetry": "A1 (∥ c)", "relative_intensity": 1, "raman_active": true, "kinetic_energy": "S 59%, As 30%"}, {"frequency_cm-1": 171, "symmetry": "B2 (∥ b)", "relative_intensity": 9, "raman_active": true, "kinetic_energy": "S 86%"}, {"frequency_cm-1": 181, "symmetry": "B1 (∥ a)", "relative_intensity": 0, "raman_active": true, "kinetic_energy": "S 96%"}, {"frequency_cm-1": 182, "symmetry": "A2", "relative_intensity": null, "raman_active": true, "kinetic_energy": "S 95%"}, {"frequency_cm-1": 183, "symmetry": "A2", "relative_intensity": null, "raman_active": true, "kinetic_energy": "S 92%"}, {"frequency_cm-1": 185, "symmetry": "B1 (∥ a)", "relative_intensity": 21, "raman_active": true, "kinetic_energy": "S 86%"}, {"frequency_cm-1": 187, "symmetry": "A1 (∥ c)", "relative_intensity": 9, "raman_active": true, "kinetic_energy": "S 79%"}, {"frequency_cm-1": 192, "symmetry": "B2 (∥ b)", "relative_intensity": 8, "raman_active": true, "kinetic_energy": "S 93%"}, {"frequency_cm-1": 197, "symmetry": "A2", "relative_intensity": null, "raman_active": true, "kinetic_energy": "S 95%"}, {"frequency_cm-1": 200, "symmetry": "B1 (∥ a)", "relative_intensity": 1, "raman_active": true, "kinetic_energy": "S 99%"}, {"frequency_cm-1": 219, "symmetry": "A1 (∥ c)", "relative_intensity": 11, "raman_active": true, "kinetic_energy": "S 82%"}, {"frequency_cm-1": 220, "symmetry": "B2 (∥ b)", "relative_intensity": 12, "raman_active": true, "kinetic_energy": "S 89%"}, {"frequency_cm-1": 237, "symmetry": "A1 (∥ c)", "relative_intensity": 1, "raman_active": true, "kinetic_energy": "S 95%"}, {"frequency_cm-1": 237, "symmetry": "B2 (∥ b)", "relative_intensity": 1, "raman_active": true, "kinetic_energy": "S 82%, As 15%"}, {"frequency_cm-1": 242, "symmetry": "A1 (∥ c)", "relative_intensity": 1, "raman_active": true, "kinetic_energy": "S 91%", "motion": "stretches As–S"}, {"frequency_cm-1": 256, "symmetry": "B2 (∥ b)", "relative_intensity": 0, "raman_active": true, "kinetic_energy": "S 94%"}, {"frequency_cm-1": 279, "symmetry": "A1 (∥ c)", "relative_intensity": 5, "raman_active": true, "kinetic_energy": "S 85%"}, {"frequency_cm-1": 284, "symmetry": "B2 (∥ b)", "relative_intensity": 3, "raman_active": true, "kinetic_energy": "S 90%"}, {"frequency_cm-1": 287, "symmetry": "A1 (∥ c)", "relative_intensity": 3, "raman_active": true, "kinetic_energy": "S 81%, In 17%"}, {"frequency_cm-1": 289, "symmetry": "B2 (∥ b)", "relative_intensity": 7, "raman_active": true, "kinetic_energy": "S 84%"}, {"frequency_cm-1": 306, "symmetry": "B1 (∥ a)", "relative_intensity": 13, "raman_active": true, "kinetic_energy": "S 83%, In 17%"}, {"frequency_cm-1": 307, "symmetry": "A2", "relative_intensity": null, "raman_active": true, "kinetic_energy": "S 83%, In 17%"}, {"frequency_cm-1": 323, "symmetry": "A1 (∥ c)", "relative_intensity": 5, "raman_active": true, "kinetic_energy": "S 89%"}, {"frequency_cm-1": 340, "symmetry": "B2 (∥ b)", "relative_intensity": 4, "raman_active": true, "kinetic_energy": "S 80%, In 18%"}, {"frequency_cm-1": 363, "symmetry": "A1 (∥ c)", "relative_intensity": 0, "raman_active": true, "kinetic_energy": "S 73%, As 27%", "motion": "stretches As–S"}, {"frequency_cm-1": 366, "symmetry": "B2 (∥ b)", "relative_intensity": 9, "raman_active": true, "kinetic_energy": "S 73%, As 26%", "motion": "stretches As–S"}]}}, "ground_state": {"method": "r²SCAN+rVV10", "program": "dft", "energy_above_hull_meV_per_atom": 50, "magnetic_order": "none"}, "notes_on_the_results": {"notes": ["The mode at 151i cm⁻¹ would give the strongest line if its frequency were real. No line or strength counts as a value, since the structure is unstable.", "The Born charges, as means over directions and each element's atoms, are 2.81 for Ba, 4.08 for As, 2.77 for In and −2.49 for S. A line's dipole needn't follow from the mean Born charges, since their principal values run from 2.34 to 3.37 for Ba, from 2.11 to 7.35 for As, from 2.16 to 3.12 for In and from −5.18 to −1.45 for S.", "An imaginary frequency means that in r²SCAN+rVV10 the crystal would distort along that vibration. Moving the atoms along the vibration at 151i cm⁻¹ would lower the space group to Cc."]}, "run_times": {"this_property": ["r²SCAN+rVV10 finite-difference Γ-point phonons with their ground state (18 atoms, 40 k-points): 6.2 min on 16 vCPUs (Intel Xeon).", "r²SCAN DFPT permittivity and Born charges with their ground state (18 atoms, 40 k-points, further k-points of its own for the field's response): 66 s on 16 vCPUs (Intel Xeon).", "Together these used 1.9 vCPU-hours."]}}